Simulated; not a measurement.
{"series": "Pairs of N on a site of O with a defect on a site of Sn in rutile SnO2, at the charge +3", "what_changes": "the partner", "about": "These values are gathered from the members' own records, and the series may have further members that aren't given here. A pair of members is compared in the methods that have both. The methods disagree on it if two put it in opposite orders, each by more than any stated margin, and it's otherwise too close to tell if one is within that margin. Signs are counted likewise. A percentage is null where the mean size is within the margin. Agreement between methods doesn't show that they're right.", "quantities": [{"quantity": "the relaxation volume with the Fermi level tied to the conduction band's edge, in Å³", "methods_and_checks": ["Plane-wave PAW DFT, from supercells' stresses, with each method on its own lattice. Against measurements, and as a share of their mean size, HSE06 missed the volumes of 12 dopants in Si, Ge, GaAs and diamond by 20% on average, the pressure shifts of 16 levels in Si, Ge, GaAs and InP by 19%, and the traceless dipoles of 6 defects in Si and diamond by 26%, with every clear sign right. Most of those levels' shifts are largely the band's own. No other host was checked, and so no oxide or nitride."], "members": [{"member": "In on a site of Sn", "HSE06": 37.9, "DD-r²SCAN": 36.2, "r²SCAN": 36.5}, {"member": "Zn on a site of Sn", "HSE06": 35.0, "DD-r²SCAN": 33.3, "r²SCAN": 33.2}], "agreement": {"margin": 0.7, "all methods": {"on_each_member's_sign": {"agree": 2, "disagree": 0}, "on_each_pair's_order": {"agree": 1, "disagree": 0}}, "DD-r²SCAN against HSE06": {"on_each_member's_sign": {"agree": 2, "disagree": 0}, "on_each_pair's_order": {"agree": 1, "disagree": 0}, "mean_difference": -1.7, "mean_absolute_difference_as_percent_of_the_mean_size": 4.7, "mean_absolute_difference_in_changes_between_members_as_percent_of_their_mean_size": 0.0}, "r²SCAN against HSE06": {"on_each_member's_sign": {"agree": 2, "disagree": 0}, "on_each_pair's_order": {"agree": 1, "disagree": 0}, "mean_difference": -1.6, "mean_absolute_difference_as_percent_of_the_mean_size": 4.4, "mean_absolute_difference_in_changes_between_members_as_percent_of_their_mean_size": 13.8}}}]}